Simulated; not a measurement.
{"material": "amorphous Mg₅₅Si₃₂Al₁₃ oxide", "family": "silicate, aluminate and oxynitride glasses", "design": {"Al": 13, "Mg": 55, "Sr": 0, "La": 0, "Y": 0, "Sc": 0, "Ta": 0, "Ti": 0, "nitrogen": 0}, "nominal_atomic_percent": {"Mg": 23.06, "Si": 13.42, "Al": 5.45, "O": 58.07}, "method": "One small cell of this glass, which a learned potential quenched from the melt. r²SCAN in the DFT code relaxed the atoms without spin, in a cell whose volume the potential had set, and HSE06 was run on the result. A gap lies between a cell's highest filled and lowest empty levels at Γ, so tail and defect states count. The formation energy is from the elements' crystals and O₂ and N₂ molecules, with no correction. The quench is many orders of magnitude faster than any real melt's, and the glass has no hydrogen or pores, so a deposited film may be denser or lighter. This composition may crystallise or unmix when it is really melted.", "check_against_measurements": "None of these values has been checked against measurements.", "atoms_in_the_cell": {"Al": 4, "Mg": 18, "O": 46, "Si": 11}, "shows_crystalline_order": false, "formation_energy_ev_per_atom": -2.946, "r2scan_gap_ev": 4.086, "hse06_gap_ev": 5.176, "relaxation": {"converged": true, "steps": 5, "energy_change_ev": -0.061, "largest_force_left_ev_per_angstrom": 0.033}, "structure_from_the_learned_potential": {"cubic_cell_side_angstrom": 9.88, "positions_angstrom": {"Al": [[0.035, 4.324, 0.033], [5.127, 0.885, 8.059], [3.098, 8.291, 0.953], [0.641, 8.729, 2.154]], "Mg": [[0.119, 4.406, 6.924], [0.284, 9.183, 6.098], [5.554, 9.782, 2.272], [5.204, 7.534, 7.897], [0.063, 1.548, 9.5], [7.03, 5.833, 6.135], [2.75, 0.345, 3.597], [5.321, 6.213, 2.304], [6.645, 2.457, 0.486], [2.706, 2.151, 6.496], [7.949, 2.539, 7.39], [7.897, 7.614, 1.085], [3.199, 4.031, 4.172], [8.175, 3.931, 4.134], [1.877, 6.7, 4.267], [3.484, 1.856, 0.991], [0.584, 7.286, 8.938], [4.457, 4.002, 8.949]], "O": [[3.595, 6.626, 1.376], [0.13, 7.391, 5.126], [0.078, 2.968, 1.181], [2.134, 2.054, 2.677], [6.862, 6.377, 7.984], [7.883, 5.956, 4.242], [6.459, 6.355, 0.727], [4.039, 5.963, 8.041], [2.92, 5.542, 5.517], [5.705, 7.934, 3.196], [9.567, 2.381, 3.778], [7.759, 8.57, 4.718], [1.956, 1.006, 9.364], [5.531, 0.127, 4.628], [9.096, 1.214, 6.258], [3.531, 0.529, 7.321], [6.494, 2.634, 4.378], [8.185, 4.158, 6.165], [7.935, 1.274, 9.166], [1.429, 0.69, 5.129], [3.495, 3.995, 0.829], [4.977, 4.498, 3.279], [1.902, 8.447, 3.331], [3.578, 8.643, 9.134], [3.969, 2.203, 4.946], [9.12, 7.697, 2.605], [3.692, 9.728, 1.803], [2.135, 5.17, 2.948], [6.533, 4.041, 9.163], [1.353, 8.183, 0.674], [1.31, 5.813, 7.582], [6.182, 9.353, 8.312], [8.66, 8.486, 9.261], [7.303, 3.622, 2.179], [6.925, 9.407, 0.991], [5.998, 1.745, 6.755], [1.291, 8.853, 7.718], [0.095, 0.515, 1.939], [3.134, 3.735, 7.491], [4.914, 1.953, 9.384], [5.676, 7.492, 5.893], [5.324, 1.949, 2.14], [1.13, 3.164, 5.758], [9.648, 3.291, 8.51], [1.328, 5.421, 0.419], [8.731, 5.622, 9.718]], "Si": [[5.477, 1.674, 5.224], [2.836, 5.332, 7.148], [8.71, 7.337, 4.164], [5.926, 3.24, 2.915], [0.549, 2.009, 2.388], [2.619, 5.26, 1.384], [7.123, 5.552, 9.341], [7.458, 9.572, 9.336], [0.298, 1.872, 5.257], [2.502, 9.666, 8.419], [6.112, 8.423, 4.681]]}}, "structure_relaxed_by_dft": {"cubic_cell_side_angstrom": 9.88, "positions_angstrom": {"Al": [[0.047, 4.334, 0.017], [5.12, 0.872, 8.065], [3.088, 8.291, 0.969], [0.653, 8.715, 2.172]], "Mg": [[0.136, 4.392, 6.909], [0.269, 9.164, 6.094], [5.547, 9.798, 2.269], [5.209, 7.526, 7.893], [0.081, 1.552, 9.496], [7.042, 5.827, 6.144], [2.72, 0.348, 3.584], [5.317, 6.213, 2.304], [6.638, 2.465, 0.478], [2.716, 2.158, 6.525], [7.948, 2.536, 7.388], [7.896, 7.618, 1.08], [3.14, 3.989, 4.142], [8.172, 3.945, 4.134], [1.902, 6.689, 4.268], [3.475, 1.863, 0.983], [0.642, 7.242, 8.949], [4.449, 4.01, 8.953]], "O": [[3.583, 6.626, 1.39], [0.143, 7.374, 5.121], [0.085, 2.964, 1.17], [2.145, 2.099, 2.694], [6.865, 6.363, 7.986], [7.871, 5.973, 4.248], [6.453, 6.354, 0.723], [4.03, 5.979, 8.026], [2.927, 5.512, 5.507], [5.736, 7.944, 3.192], [9.563, 2.407, 3.78], [7.788, 8.579, 4.745], [1.969, 1.009, 9.366], [5.55, 0.133, 4.617], [9.096, 1.23, 6.259], [3.53, 0.516, 7.321], [6.473, 2.653, 4.391], [8.191, 4.153, 6.165], [7.935, 1.278, 9.158], [1.386, 0.655, 5.088], [3.492, 3.997, 0.833], [4.937, 4.488, 3.275], [1.926, 8.424, 3.327], [3.583, 8.651, 9.15], [3.954, 2.175, 4.955], [9.119, 7.701, 2.609], [3.677, 9.742, 1.81], [2.091, 5.158, 2.931], [6.534, 4.041, 9.165], [1.348, 8.189, 0.677], [1.308, 5.812, 7.558], [6.183, 9.349, 8.312], [8.644, 8.487, 9.255], [7.278, 3.662, 2.211], [6.922, 9.419, 0.988], [5.985, 1.753, 6.766], [1.295, 8.861, 7.715], [0.151, 0.517, 1.958], [3.119, 3.738, 7.515], [4.908, 1.947, 9.383], [5.672, 7.501, 5.886], [5.326, 1.968, 2.12], [1.147, 3.137, 5.755], [9.669, 3.289, 8.499], [1.347, 5.433, 0.385], [8.726, 5.618, 9.725]], "Si": [[5.473, 1.675, 5.234], [2.84, 5.328, 7.14], [8.721, 7.341, 4.167], [5.903, 3.246, 2.926], [0.558, 2.026, 2.396], [2.615, 5.255, 1.383], [7.121, 5.545, 9.349], [7.459, 9.58, 9.339], [0.299, 1.86, 5.249], [2.505, 9.663, 8.431], [6.138, 8.431, 4.683]]}}, "run_times": ["a learned potential's quench at 7 K/ps in LAMMPS, 4 melts to a run, 4 runs (398 to 403 atoms): 3,314 to 5,033 s each on 4 vCPUs (AMD EPYC, Intel Xeon).", "a learned potential's quench of 6 small cells in LAMMPS (81 atoms): 218 s on 4 vCPUs (AMD EPYC).", "r²SCAN relaxation, 6 runs (79 to 81 atoms): 14 to 53 s each on 16 vCPUs (AMD EPYC, Intel Xeon).", "r²SCAN single point, 6 runs (79 to 81 atoms): 5 to 16 s each on 16 vCPUs (AMD EPYC, Intel Xeon).", "HSE06 single point, 6 runs (79 to 81 atoms): 11 to 43 s each on 16 vCPUs (AMD EPYC, Intel Xeon)."]}